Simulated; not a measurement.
{"formula": "Fr2NbIBr5", "space_group": "I4mm", "property": "Bader charges", "method": {"name": "r²SCAN+rVV10, with Bader's analysis of the density", "program": "our DFT code", "known_error": "In our tests on over 100 crystals, our DFT code's and VASP's mean charges of an element differed by 0.01 e in the median, and by about 0.3 e at most, in perchlorates, where our DFT code's match a calculation with all the electrons."}, "notes": ["A Bader charge is not an oxidation state: in a salt it's usually smaller, and in an alloy it also counts how the atoms share the space.", "Our own script averages the atoms' charges, and gives any maximum of the density on a bond between two like atoms of a non-metal or metalloid to those atoms.", "The values leave out spin–orbit coupling.", "The remaining notes are on the crystal's structure and ground state.", "Nearly all the compounds of Fr from which the hull is built are copies of like elements' compounds, so a missing competing phase is likelier than usual.", "Without a U, the gap in r²SCAN+rVV10 of a compound with moments on an open d shell can be several times too narrow.", "r²SCAN+rVV10 can choose the wrong magnetic order, or give one to a crystal that really has none."], "caution": "The crystal's structure or ground state is in some doubt; see the notes after the results.", "values": {"mean_charges_e": {"Fr": 0.86, "Nb": 1.93, "I": -0.55, "Br": -0.62}, "mean_basin_volumes_Å3": {"Fr": 41.4, "Nb": 13.6, "I": 44.7, "Br": 37.7}}, "structure": {"cell": {"a": 7.767, "c": 10.962}, "sites": [["Fr", "4b", 0, 0.5, 0], ["Nb", "2a", 0, 0, 0.249], ["I", "2a", 0, 0, 0.5064], ["Br", "2a", 0, 0, 0.0114], ["Br", "8c", 0.2348, 0.2348, 0.2507]], "relaxed_in": "r²SCAN+rVV10", "starting_structure": "a guess, made by putting other elements into another crystal's structure, with its cell estimated from like compounds, by learned potentials and a fit to DFT's volumes"}, "ground_state": {"method": "r²SCAN+rVV10", "program": "our DFT code", "energy_above_hull_meV_per_atom": 5, "magnetic_order": "ferromagnetic", "kind_of_order_is_decided_in_this_method": false}, "notes_on_the_results": {"notes": ["The remaining notes are on the crystal's structure and ground state.", "The magnetic order is undecided, since the lowest states are too close to rank with confidence.", "A distortion to a lower symmetry shifts atoms by up to 0.01 Å, which is averaged out in the structure that is given."]}, "run_times": {"this_property": ["Our DFT code, r²SCAN+rVV10 single point with Bader charges (9 atoms, 5×5×5 k-mesh, spin-polarised): 69 s on 16 vCPUs (Intel Xeon)."]}}